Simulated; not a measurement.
{"formula": "Ag3Rh(PO4)2", "space_group": "C2/m", "property": "lattice thermal conductivity", "of": {"temperature_K": 300}, "method": {"name": "harmonic phonons by finite displacements in r²SCAN", "program": "Our DFT code for the forces and phonopy 4.13 for the interpolation, with our own scripts for the force constants and sums", "known_error": "In our tests of r²SCAN, 11 of 136 crystals with a measured structure had an imaginary mode, and in 7 crystals whose lowest mode was at 20i to 73i cm⁻¹, VASP's lay within 9 cm⁻¹ of it."}, "notes": ["Wavevectors q are in the reciprocal axes of the conventional cell.", "The remaining notes are on the crystal's structure and ground state.", "r²SCAN puts Cu's and Ag's filled d levels too high, so such a compound's gap is typically 0.8 to 1.5 eV too narrow, and can close."], "caution": "Some of these results are doubtful; see the notes after them.", "values": {"conductivity_W_per_m_K": null}, "structure": {"cell": {"a": 8.481, "b": 5.378, "c": 7.307, "beta": 93.42}, "sites": [["Ag", "2a", 0, 0, 0], ["Ag", "4i", 0.3262, 0, 0.826], ["Rh", "2c", 0, 0, 0.5], ["P", "4i", 0.3409, 0, 0.3074], ["O", "4i", 0.238, 0, 0.4714], ["O", "4i", 0.2447, 0, 0.1229], ["O", "8j", 0.0481, 0.2673, 0.6936]], "relaxed_in": "r²SCAN", "starting_structure": "a guess, made by putting other elements into another crystal's structure, and relaxing or resizing it with learned potentials"}, "ground_state": {"method": "r²SCAN", "program": "our DFT code", "energy_above_hull_meV_per_atom": 2, "magnetic_order": "none"}, "notes_on_the_results": {"notes": ["No conductivity was calculated, since the Boltzmann equation needs every phonon to be real.", "There are imaginary modes at 5 of the 6 wavevectors that were calculated. The lowest calculated mode is 79i cm⁻¹ at q = (0, 0, 1/2). It has 91% of its kinetic energy on O. O moves furthest. So the crystal would distort at 0 K, unless zero-point motion prevents it. Heat can make such a structure stable, which harmonic phonons can't show."]}, "run_times": {"this_property": ["Our DFT code, r²SCAN single point (14 atoms, 144 k-points): 43 s on 4 vCPUs (Intel Xeon).", "Our DFT code, r²SCAN single point, 117 runs: from 7 s (14 atoms, 144 k-points) to 54 s (28 atoms, 72 k-points) on 16 vCPUs, summing to 51 min.", "Our DFT code, r²SCAN DFPT permittivity and Born charges with their ground state (14 atoms, 96 k-points, further k-points of its own for the field's response): 30 s on 16 vCPUs (Intel Xeon).", "phonopy, phonon spectrum and thermal properties from given force constants (14 atoms): 5 s on 4 vCPUs (AMD EPYC).", "phonopy, phonon density of states from given force constants (14 atoms): 3 s on 4 vCPUs (AMD EPYC).", "Together these used 14 vCPU-hours."]}}